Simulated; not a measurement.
{"formula": "Cs2NaScP2", "space_group": "Ibam", "property": "lattice thermal conductivity", "of": {"temperature_K": 300}, "method": {"name": "the phonons' Boltzmann equation with three-phonon, four-phonon and isotope scattering, and wave-like tunnelling between branches, on forces from r²SCAN+rVV10", "program": "The DFT code, phono3py 4.13 and FourPhonon 1.3, with our own scripts for the force constants", "known_error": "In our test of r²SCAN near 300 K on 44 crystals that are bonded in three dimensions, it lay typically 13% above single crystals' measured values and 50% above polycrystals', and one in ten was off by a factor of 2."}, "notes": ["The crystal is taken as perfectly ordered, and any mixing of its elements on one kind of site, as in a solid solution, would usually lower the conductivity, and greatly if their masses differ widely.", "The conductivity is a mean over directions, for the perfect lattice as it is at 0 K, whether or not that survives to this temperature.", "The force constants were fitted to the forces in 118 randomly displaced supercells, with Born charges found by perturbation theory with r²SCAN.", "The strongest bonds set the cubic forces' share, which says little of a loosely held atom.", "The carriers' medians are weighted by the heat that each mode carries, and that of the free path needn't be the product of the other two. These medians follow whichever modes still carry the heat, so more scattering can raise them.", "The carriers' speed along a direction is only its part that way, and the figures that name no direction are of the mean.", "Branches are counted from the lowest at each wavevector.", "The phonons' mesh has 810 wavevectors, and a listed mode's share of the heat is that of all its equivalent wavevectors together. The modes nearest Γ also stand for the longer waves that the mesh misses, so their shares, and those of the lowest frequencies, depend on the mesh.", "Tunnelling between branches is in the conductivity, and is left out of the shares of the heat and of the medians.", "Wavevectors q are in the reciprocal axes of the conventional cell. After ≡ comes the shortest equivalent one.", "The remaining notes are on the crystal's structure and ground state.", "The gap in r²SCAN+rVV10 is typically 20 to 30% too narrow, by our tests."], "values": {"conductivity_W_per_m_K": 1.7, "conductivity_by_axis_W_per_m_K": {"a": 1.7, "b": 0.95, "c": 2.5}, "isotopically_pure_conductivity_W_per_m_K": 1.7, "conductivity_in_100_nm_grains_W_per_m_K": 1.4, "conductivity_by_axis_within_one_100_nm_grain_W_per_m_K": {"a": 1.3, "b": 0.69, "c": 2.1}, "frequency_below_which_heat_is_carried_in_100_nm_grains_cm-1": {"50%": 49, "90%": 178}, "percent_of_heat_by_the_lowest_three_branches_in_100_nm_grains": 45, "lattice_thermal_diffusivity_mm2_per_s": 1.4, "isochoric_heat_capacity_MJ_per_m3_K": 1.27, "heat_carriers": {"median_free_path_nm": 16, "median_speed_km_per_s": 1.8, "median_lifetime_ps": 11, "percent_of_heat_capacity_that_carries_half_the_heat": 2.4}, "heat_carriers_along_the_best_direction": {"median_speed_km_per_s": 1.6, "median_lifetime_ps": 6.3, "percent_of_heat_capacity_that_carries_half_the_heat": 2.6}, "heat_carriers_along_the_worst_direction": {"median_speed_km_per_s": 1.3, "median_lifetime_ps": 15, "percent_of_heat_capacity_that_carries_half_the_heat": 0.48}, "frequency_below_which_heat_is_carried_cm-1": {"50%": 40, "90%": 169}, "percent_of_heat_by_frequency_cm-1": {"0 to 25": 25, "25 to 50": 35, "50 to 75": 8, "75 to 100": 4, "100 to 125": 7, "125 to 150": 7, "150 to 175": 6, "175 to 200": 3, "200 to 225": 1, "over 225": 5}, "percent_of_heat_by_branch": {"1": 16, "2": 20, "3": 18, "4": 1, "5": 3, "6": 3, "7 to 36": 38}, "modes_that_carry_the_most_heat": [{"branch": 3, "at": "q = (0, 1/5, 0)", "equivalent_wavevectors": 2, "frequency_cm-1": 14, "speed_km_per_s": 3.2, "lifetime_ps": 89, "percent_of_heat": 2.2}, {"branch": 3, "at": "q = (1/9, 1/5, 1/9)", "equivalent_wavevectors": 8, "frequency_cm-1": 30, "speed_km_per_s": 3.1, "lifetime_ps": 19, "percent_of_heat": 1.9}, {"branch": 3, "at": "q = (0, 0, 1/9)", "equivalent_wavevectors": 2, "frequency_cm-1": 23, "speed_km_per_s": 3.7, "lifetime_ps": 36, "percent_of_heat": 1.8}, {"branch": 2, "at": "q = (1/9, 0, 0)", "equivalent_wavevectors": 2, "frequency_cm-1": 12, "speed_km_per_s": 2.1, "lifetime_ps": 110, "percent_of_heat": 1.7}, {"branch": 2, "at": "q = (0, 0, 1/9)", "equivalent_wavevectors": 2, "frequency_cm-1": 13, "speed_km_per_s": 2.2, "lifetime_ps": 96, "percent_of_heat": 1.7}, {"branch": 3, "at": "q = (0, 1/5, 1/9)", "equivalent_wavevectors": 4, "frequency_cm-1": 25, "speed_km_per_s": 3.5, "lifetime_ps": 21, "percent_of_heat": 1.5}, {"branch": 3, "at": "q = (1/9, 0, 0)", "equivalent_wavevectors": 2, "frequency_cm-1": 20, "speed_km_per_s": 3.5, "lifetime_ps": 33, "percent_of_heat": 1.4}, {"branch": 3, "at": "q = (1/9, 1/5, 0)", "equivalent_wavevectors": 4, "frequency_cm-1": 24, "speed_km_per_s": 3.3, "lifetime_ps": 22, "percent_of_heat": 1.4}], "heat_capacity_weighted_anharmonic_linewidth_percent_of_frequency": 2.0, "cubic_forces_at_classical_thermal_displacements_percent_of_harmonic": 21, "four_phonon_percent_of_heat_carrying_phonons_scattering": 13, "tunnelling_percent_of_conductivity": 6}, "structure": {"cell": {"a": 6.864, "b": 15.968, "c": 6.73}, "sites": [["Cs", "8j", 0.2123, 0.182, 0], ["Na", "4a", 0, 0, 0.25], ["Sc", "4b", 0.5, 0, 0.25], ["P", "8j", 0.2094, 0.4147, 0]], "relaxed_in": "r²SCAN+rVV10", "starting_structure": "a guess, made by putting other elements into another crystal's structure, and relaxing or resizing it with learned potentials"}, "ground_state": {"method": "r²SCAN+rVV10", "program": "dft", "energy_above_hull_meV_per_atom": 0, "magnetic_order": "none"}, "notes_on_the_results": {"notes": ["The conductivity would be 17% higher without four-phonon scattering, and 1% lower in the relaxation-time approximation.", "Our own correction for the longest sound waves, which phono3py's mesh samples poorly, gives 8% of the conductivity.", "The grains' walls are taken to scatter every phonon. The conductivity in grains includes 0.11 W/(m K) of tunnelling, which was calculated again with the walls' scattering added to the modes' widths. The values by axis within one grain include tunnelling.", "Tunnelling isn't calculated again for the mean values without four-phonon scattering and with one isotope of each element, but is held at 0.11 W/(m K).", "By the fitted force constants, the lowest optical mode at Γ is 47 cm⁻¹, moving the atoms mostly along a, with 100% of its kinetic energy on Cs; and the lowest mode of the waves that double the cell, at the zone-boundary point q = (0, 0, 1) ≡ (0, 1, 0), is 31 cm⁻¹, moving the atoms mostly along c, with 52% of its kinetic energy on Cs, 22% on P and 17% on Sc. Under 40 cm⁻¹ the fit can be off by tens of cm⁻¹, and can hide a weak instability. A mode can be low because its atoms are heavy, so these shares needn't show which atom is held most loosely.", "A separate calculation of its harmonic spectrum, by frozen waves, found no imaginary mode at its own wavevectors."]}, "run_times": {"this_property": ["Drawing of randomly displaced supercells: 2 s on 4 vCPUs (AMD EPYC).", "r²SCAN+rVV10 single point, 122 runs: from 5 s (36 atoms, 6 k-points) to 55 s (60 atoms, 12 k-points) on 16 vCPUs, summing to 37 min.", "r²SCAN DFPT permittivity and Born charges with their ground state (12 atoms, 48 k-points, further k-points of its own for the field's response): 19 s on 16 vCPUs (AMD EPYC).", "phono3py and FourPhonon, phonon Boltzmann transport with three-phonon scattering and randomly sampled four-phonon processes, after a fit of force constants to given forces (12 atoms, 810 three-phonon q-points): 5.0 min on 16 vCPUs (AMD EPYC).", "Together these used 11 vCPU-hours."]}}